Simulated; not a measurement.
{"formula": "Cu4GeP8", "space_group": "I4_1/a", "property": "orbital make-up of the electronic states", "method": {"name": "r²SCAN, with Löwdin's projections of the states", "program": "our DFT code", "known_error": "In our tests on 61 crystals, our DFT code and VASP agreed within 0.05 eV on a centre and 1 point on a share nine times in ten, but another choice of orbitals often changes a share by 10 to 60% of itself, and typically moves a centre by 0.1 eV, or by 0.3 for an early metal's d and 0.7 for a metal's p."}, "notes": ["Our DFT code projects the states on free atoms' orbitals, made orthogonal by Löwdin's method, and our own script averages over energy, so counts and shares are approximate.", "A shell's centre is the mean energy of the middle 80% of its filled states, over all its element's atoms, and its marks are the means around their 10% and 90% points. Its count includes its share of the bonds, so a formally empty shell has one too.", "Energies are from the valence-band top, and states are counted down to −12 eV, or −17 for Ge 4s, Ge 4p and P 3p. A shell may have gaps between its marks, so its centre is a mean and needn't be a level. Weight in a distant band can pull a mark far out, and the centre too.", "The shares of the highest filled and the lowest empty state are means over any states that are degenerate with them. Those within 0.3 eV can differ, since a flatter band nearby can outweigh that state.", "The rest of the states lies in shells that aren't named, such as most elements' outer s, or in no orbital, as between the atoms. Most metals' empty p shells aren't projected on, so their neighbours' counts and shares take in part of that weight.", "The remaining notes are on the crystal's structure and ground state.", "The gap in r²SCAN is typically 20 to 30% too narrow, by our tests."], "structure": {"origin_choice": 2, "cell": {"a": 12.269, "c": 5.708}, "sites": [["Cu", "16f", 0.0112, 0.0456, 0.6911], ["Ge", "4a", 0, 0.25, 0.125], ["P", "16f", 0.0914, 0.1333, 0.3782], ["P", "16f", 0.1536, 0.478, 0.1022]], "relaxed_in": "r²SCAN", "starting_structure": "a guess, made by putting other elements into another crystal's structure, and relaxing or resizing it with learned potentials"}, "values": {"filled_shells": {"Cu 3d": {"electrons_per_atom": 9.7, "centre_eV": -2.65, "lower_mark_eV": -4.1, "upper_mark_eV": -1.3}, "Ge 4s": {"electrons_per_atom": 1.3, "centre_eV": -9.67, "lower_mark_eV": -13.7, "upper_mark_eV": -4.5}, "Ge 4p": {"electrons_per_atom": 2.5, "centre_eV": -5.23, "lower_mark_eV": null, "upper_mark_eV": -1.5}, "P 3p": {"electrons_per_atom": 3.6, "centre_eV": -4.39, "lower_mark_eV": -9.4, "upper_mark_eV": -0.9}}, "shares_within_0.3_eV_of_the_valence_band_top_percent": {"P 3p": 57, "Cu 3d": 30, "Ge 4p": 1, "the rest": 12}, "shares_within_0.3_eV_of_the_conduction_band_bottom_percent": {"P 3p": 51, "Cu 3d": 6, "Ge 4s": 3, "Ge 4p": 3, "the rest": 36}, "shares_of_the_highest_filled_state_percent": {"P 3p": 62, "Cu 3d": 22, "Ge 4s": 2, "the rest": 15}, "shares_of_the_lowest_empty_state_percent": {"P 3p": 56, "Cu 3d": 6, "Ge 4s": 3, "the rest": 35}}, "ground_state": {"method": "r²SCAN", "program": "our DFT code", "energy_above_hull_meV_per_atom": 14, "magnetic_order": "none"}, "notes_on_the_results": {"notes": ["Part of Ge 4p lies far down, among the s bands, which pull its lower mark down to −11.9 eV, so that isn't given as a value."]}, "run_times": {"this_property": ["Our DFT code, r²SCAN single point with density of states (26 atoms, 5×5×5 k-mesh, 11×11×11 k-mesh for the density of states): 1.8 min on 16 vCPUs (Intel Xeon)."]}}